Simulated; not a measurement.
{"material": "Fd-3m PrPt₂(100) on Cmcm InVO₄(011)", "family": "metals on semiconductors and insulators", "design": {"substrate": "InVO4", "film": "PrPt2", "fit": 1}, "method": "One abrupt interface between two stoichiometric slabs in vacuum, at 0 K, with the film strained to the substrate. Indices are on the axes of each space group's standard setting. Each crystal was relaxed beforehand in r²SCAN+rVV10 in VASP. The learned potential PET-MAD ranked its faces and endings, and with D3 chose the arrangement, and but for magnetic metals and some other magnets set the film's thinning and inner displacements and each slab's far face, which DFT holds as they are. r²SCAN+rVV10 in our DFT code (PAW, 480 eV, dipole correction) relaxed up to 6 Å on each side of the interface, and the same atoms of each slab alone, for up to three pairs of endings. The values are those of the pair with the highest work of separation less the cost of its two cuts, which is the potential's less what the bare slabs gain in DFT. Band edges are those of the unstrained bulk crystals in HSE06, plus any spin–orbit shift from r²SCAN in VASP, lined up by the atoms' potentials in each slab's middle, and followed to the interface along any field there.", "check_against_measurements": {"summary": "The barriers were compared with published measurements on 249 pairs, whatever face was measured and with a pair's two barriers related by its measured gap, and were 0.45 eV off for electrons and 0.53 for holes (root mean square), with the largest misses on wide gaps. Their differences between two substrates under one metal beat predicting none, though for electrons only narrowly without the gaps of over 5 eV, but those between two metals on one substrate didn't: they were 0.44 eV off against 0.38, though 70% of those measured at 0.2 eV or more had the right sign. The works were compared with those of 62 pairs, mostly from liquid drops on ceramics or glass and then raised by 28% (the median by which the solid metals' calculated surface energies exceed their liquids' measured surface tensions), and were 0.76 J/m² too high on average, most of all on nitrides, SiC and diamond, and their differences were worse than predicting none (1.04 against 0.54 J/m²). The dipole is unchecked. Where two metals' barriers were calculated to differ by 0.65 eV or more, the measured difference was typically a third of that, so a ranking of metals is the calculation's, and may not hold in real contacts. The 25 electron barriers that were calculated at 0.6 eV or less, with 1.5 eV or more for holes, were 0.5 eV too low on average. About a fifth of the library was added after this comparison: most of its magnets, ordered alloys and semimetals, every crystal of over 24 atoms, and those with Pr, Nd or a noble gas. Eleven electron barriers with those metals, seven of them Cr's, were then 0.77 eV off, or 0.43 without Cr on BN, which was 2.2 eV too low. Three more were stopped unfinished.", "properties": {"electron barrier": {"bar": "missed, with an error in a change of substrate of 0.63 eV, against a bar of 0.40 and 1.31 for predicting no change", "least_change_taken_as_resolved": "0.65 eV"}, "hole barrier": {"bar": "missed, with an error in a change of substrate of 0.80 eV, against a bar of 0.40 and 1.71 for predicting no change", "least_change_taken_as_resolved": "0.8 eV"}}, "failed": {"a barrier's change between two metals on one substrate": "an error of 0.44 eV, against a bar of 0.40 and 0.38 for predicting no change", "work of separation": "an error in a change of 1.04 J/m², against a bar of 0.45 and 0.54 for predicting no change"}}, "known_limit": "Against measurements of liquid metals on crystals with a gap, this method's works of separation did worse than predicting no change. They are those of ideal, clean faces, and can be many times the measured ones, above all on diamond, SiC and nitrides.", "warnings": ["The 4f electrons of Pr are held in the core, as for a trivalent atom, by pslibrary's PAW files with an added f projector that was set by agreement with VASP.", "Nothing tests how far the two crystals would react in time, or whether this interface could be grown. Other faces, endings or oxygen contents can give very different values."], "caution": "Some of these results are doubtful; see the notes after them.", "substrate": {"formula": "InVO4", "space_group": "Cmcm", "lattice_lengths_A": [5.751, 8.446, 6.621], "face": "(011)", "cells_in_the_ending": 1, "outer_planes_before_relaxing": "O₄, V at 0.6 Å, In₂ at 1.2 Å, V at 1.8 Å (the cut goes through a plane of O₆, and leaves it partly filled, with O₄)", "on_the_relaxed_bare_face": "each element's outermost atom lies at a depth of 0.0 Å for O, 0.6 Å for V and 1.3 Å for In", "hse06_gap_eV": 4.65, "r2scan_rvv10_gap_without_spin_orbit_coupling_eV": 3.53, "spin_orbit_coupling_included": true, "bare_ionisation_energy_eV": 9.04, "bare_electron_affinity_eV": 4.39}, "film": {"formula": "PrPt2", "space_group": "Fd-3m", "lattice_lengths_A": [7.769, 7.769, 7.769], "face": "(100)", "cells_in_the_ending": 1, "outer_planes_before_relaxing": "Pt, Pr at 1.0 Å, Pt₂ at 1.9 Å, Pr at 2.9 Å (the cut goes through a plane of Pt₂, and leaves it partly filled, with Pt)", "on_the_relaxed_bare_face": "each element's outermost atom lies at a depth of 0.0 Å for Pt and 0.3 Å for Pr", "note": "The lattice lengths are the unstrained crystal's, and the bare levels the strained film's.", "bare_work_function_eV": 3.62}, "fit": "2 cells of PrPt₂(100) on 1 of InVO₄(011), with [011] along [100], in 61.7 Å² and 120 atoms; the film is strained by +4.7% and −2.3% in the plane and −1.3% along its normal", "values": {"electron_barrier_eV": 1.16, "hole_barrier_eV": 3.49, "work_of_separation_J_per_m2": 2.14, "shortest_distance_across_A": 2.28, "interface_dipole_eV": -1.93}, "standard_errors": {}, "definitions": {"electron_barrier_eV": "The substrate's conduction edge less the Fermi level.", "hole_barrier_eV": "The Fermi level less the substrate's valence edge.", "work_of_separation_J_per_m2": "The energy to part the interface into two relaxed slabs, with the film still strained.", "shortest_distance_across_A": "The shortest distance between an atom of the substrate and one of the film.", "interface_dipole_eV": "How far joining raises the film's levels against the substrate's, from where a common vacuum level puts them."}, "search": ["the learned potential PET-MAD, with D3's dispersion, relaxed 30 placings of 3 pairs of endings, and has a work of separation of 2.43 J/m² for this one", "InVO₄ ends, before relaxing and in one cell of its face, in O₄, V at 0.6 Å, In₂ at 1.2 Å, V at 1.8 Å (the cut goes through a plane of O₆, and leaves it partly filled, with O₄)", "PrPt₂ ends, before relaxing and in one cell of its face, in Pt, Pr at 1.0 Å, Pt₂ at 1.9 Å, Pr at 2.9 Å (the cut goes through a plane of Pt₂, and leaves it partly filled, with Pt)", "the potential has no spin, and was given La in place of Pr"], "other_endings": ["in the same DFT with PrPt₂ ending in Pt₂, Pr at 1.0 Å, Pt₂ at 1.9 Å, Pr at 2.9 Å, which ranks 0.59 J/m² behind: electron barrier 0.92 eV, hole barrier 3.72 eV, dipole −1.04 eV and work of separation 1.42 J/m², with a bare work function of 4.28 eV for PrPt₂ and Pt–O nearest across (its joined cell's furthest atom, of O, moved 0.83 Å)", "in the same DFT with PrPt₂ ending in Pr, Pt₂ at 1.0 Å, Pr at 1.9 Å, Pt₂ at 2.9 Å, which ranks 0.77 J/m² behind: electron barrier 0.61 eV, hole barrier 4.04 eV, dipole −1.83 eV and work of separation 1.27 J/m², with a bare work function of 3.17 eV for PrPt₂ and Pr–O nearest across (its joined cell's furthest atom, of O, moved 1.38 Å; less sure, for a rearranged joined cell and a rearranged bare slab)"], "bonding": "shortest distance across 2.28 Å (Pr–O, the film's atom first); contacts within 1.17 times their covalent radii and 0.7 Å of both atoms' shortest: Pr–O 9.7 per nm² at 2.28–2.70 Å, Pt–In 3.2 per nm² at 2.57–2.58 Å", "structure": {"cell_A": [[5.751, 0.0, 0.0], [0.0, 10.732, 0.0], [0.0, 0.0, 44.8]], "symbols": "O O O O V In In V O O O O O O O O V In In V O O O O O O O O V In In V O O O O O O O O V In In V O O O O O O O O V In In V O O O O O O O O V In In V O O O O O O O O V In In V O O O O Pt Pr Pt Pt Pr Pt Pt Pr Pt Pt Pr Pt Pt Pr Pt Pt Pr Pt Pt Pr Pt Pt Pr Pt Pt Pr Pt Pt Pr Pt Pt Pr Pt Pt Pr Pt", "substrate_atoms": 84, "positions_from_the_learned_potential_A": [[4.36, 2.77, 7.28], [1.38, 2.78, 7.28], [0.0, 0.24, 7.19], [5.75, 5.44, 7.1], [5.75, 1.93, 7.77], [2.87, 3.68, 8.37], [0.0, 9.44, 8.44], [5.75, 5.78, 8.64], [5.75, 1.92, 9.45], [5.74, 7.51, 8.82], [1.52, 5.1, 9.35], [4.23, 5.1, 9.35], [1.41, 10.14, 9.87], [4.34, 10.14, 9.87], [2.87, 7.79, 9.91], [2.87, 2.27, 9.96], [2.88, 9.35, 10.46], [5.75, 0.58, 11.04], [2.87, 5.9, 10.88], [2.87, 2.47, 11.6], [2.88, 9.43, 12.11], [2.87, 4.08, 11.97], [4.34, 1.71, 12.23], [1.4, 1.71, 12.23], [4.27, 6.75, 12.39], [1.48, 6.75, 12.39], [0.0, 4.41, 12.54], [0.0, 9.78, 12.53], [0.0, 5.99, 13.02], [2.88, 7.93, 13.61], [0.0, 2.56, 13.61], [0.0, 9.87, 14.19], [0.0, 6.09, 14.68], [0.0, 0.72, 14.69], [1.48, 9.09, 14.8], [4.28, 9.09, 14.8], [1.4, 3.44, 15.02], [4.35, 3.44, 15.02], [2.88, 1.08, 15.13], [2.88, 6.44, 15.13], [2.88, 2.67, 15.63], [0.0, 4.61, 16.21], [2.88, 9.97, 16.21], [2.88, 6.54, 16.8], [2.88, 2.77, 17.29], [2.88, 8.13, 17.29], [4.35, 5.77, 17.4], [1.4, 5.77, 17.4], [4.28, 0.12, 17.63], [1.48, 0.12, 17.63], [0.0, 8.49, 17.74], [0.0, 3.12, 17.74], [0.0, 10.08, 18.23], [2.88, 1.28, 18.82], [0.0, 6.65, 18.82], [0.0, 3.22, 19.4], [5.75, 10.15, 19.89], [5.74, 4.8, 19.9], [1.48, 2.46, 20.06], [4.28, 2.44, 20.04], [1.36, 7.5, 20.28], [4.36, 7.45, 20.27], [2.84, 5.08, 20.51], [2.89, 10.52, 20.29], [2.85, 6.72, 20.82], [5.73, 8.7, 21.45], [2.91, 3.24, 21.52], [2.91, 10.56, 21.94], [2.83, 6.92, 22.46], [2.94, 1.42, 22.63], [4.19, 9.62, 22.5], [1.4, 9.86, 22.55], [4.45, 4.1, 22.96], [1.73, 3.81, 23.37], [5.73, 1.67, 23.2], [5.74, 7.19, 23.31], [0.1, 3.26, 23.65], [3.94, 6.06, 23.96], [1.18, 0.34, 24.37], [0.65, 7.98, 24.72], [5.58, 3.31, 25.33], [5.53, 9.46, 24.88], [2.26, 8.38, 24.65], [0.21, 7.26, 26.23], [5.12, 3.26, 37.7], [0.73, 0.6, 37.48], [3.21, 1.95, 36.26], [3.22, 9.96, 36.25], [0.54, 3.28, 35.25], [1.86, 0.59, 34.32], [4.76, 0.6, 34.4], [3.37, 3.27, 33.44], [0.43, 9.98, 32.41], [0.43, 1.93, 32.4], [3.32, 0.61, 31.4], [4.78, 3.29, 30.53], [1.88, 3.24, 30.58], [0.42, 0.75, 29.01], [3.37, 1.97, 28.66], [3.3, 10.08, 28.78], [3.12, 3.19, 25.52], [2.35, 0.7, 26.63], [5.12, 8.63, 37.7], [0.73, 5.96, 37.48], [3.21, 7.32, 36.26], [3.22, 4.59, 36.25], [0.54, 8.64, 35.25], [1.86, 5.96, 34.32], [4.76, 5.96, 34.4], [3.37, 8.64, 33.44], [0.43, 4.61, 32.41], [0.43, 7.3, 32.4], [3.28, 5.96, 31.27], [4.79, 8.63, 30.51], [1.85, 8.66, 30.57], [0.34, 5.97, 28.19], [3.22, 7.27, 28.69], [3.23, 4.59, 28.67], [3.77, 8.85, 26.29], [3.3, 5.83, 26.41]], "relaxed_positions_A": [[4.36, 2.77, 7.28], [1.38, 2.78, 7.28], [0.0, 0.24, 7.19], [5.75, 5.44, 7.1], [5.75, 1.93, 7.77], [2.87, 3.68, 8.37], [0.0, 9.44, 8.44], [5.75, 5.78, 8.64], [5.75, 1.92, 9.45], [5.74, 7.51, 8.82], [1.52, 5.1, 9.35], [4.23, 5.1, 9.35], [1.41, 10.14, 9.87], [4.34, 10.14, 9.87], [2.87, 7.79, 9.91], [2.87, 2.27, 9.96], [2.88, 9.35, 10.46], [5.75, 0.58, 11.04], [2.87, 5.9, 10.88], [2.87, 2.47, 11.6], [2.88, 9.43, 12.11], [2.87, 4.08, 11.97], [4.34, 1.71, 12.23], [1.4, 1.71, 12.23], [4.27, 6.75, 12.39], [1.48, 6.75, 12.39], [0.0, 4.41, 12.54], [0.0, 9.78, 12.53], [0.0, 5.99, 13.02], [2.88, 7.93, 13.61], [0.0, 2.56, 13.61], [0.0, 9.87, 14.19], [0.0, 6.09, 14.68], [0.0, 0.72, 14.69], [1.48, 9.09, 14.8], [4.28, 9.09, 14.8], [1.4, 3.44, 15.02], [4.35, 3.44, 15.02], [2.88, 1.08, 15.13], [2.88, 6.44, 15.13], [2.88, 2.67, 15.63], [0.0, 4.61, 16.21], [2.88, 9.97, 16.21], [2.88, 6.54, 16.8], [2.88, 2.77, 17.29], [2.88, 8.13, 17.29], [4.35, 5.77, 17.4], [1.4, 5.77, 17.4], [4.28, 0.12, 17.63], [1.48, 0.12, 17.63], [0.0, 8.49, 17.74], [0.0, 3.12, 17.74], [0.0, 10.08, 18.23], [2.88, 1.28, 18.82], [0.0, 6.65, 18.82], [0.0, 3.22, 19.4], [5.75, 10.12, 19.89], [5.74, 4.8, 19.89], [1.48, 2.46, 20.05], [4.28, 2.44, 20.02], [1.37, 7.49, 20.24], [4.36, 7.43, 20.25], [2.83, 5.07, 20.47], [2.91, 10.46, 20.21], [2.85, 6.7, 20.8], [5.75, 8.63, 21.47], [2.93, 3.24, 21.55], [2.93, 10.51, 21.87], [2.83, 6.89, 22.44], [2.97, 1.37, 22.54], [4.2, 9.58, 22.46], [1.42, 9.83, 22.49], [4.54, 4.16, 22.79], [1.76, 3.76, 23.4], [5.75, 1.67, 23.08], [5.77, 7.16, 23.3], [0.09, 3.25, 23.58], [3.98, 6.0, 23.93], [1.18, 0.35, 24.29], [0.69, 7.95, 24.73], [5.44, 3.27, 25.23], [5.58, 9.45, 24.8], [2.29, 8.41, 24.68], [0.19, 7.31, 26.27], [5.07, 3.31, 37.61], [0.68, 0.64, 37.39], [3.15, 2.0, 36.17], [3.17, 10.0, 36.16], [0.49, 3.32, 35.16], [1.81, 0.63, 34.24], [4.71, 0.64, 34.31], [3.32, 3.32, 33.35], [0.37, 10.02, 32.32], [0.38, 1.97, 32.31], [3.26, 0.67, 31.38], [4.73, 3.32, 30.44], [1.84, 3.31, 30.51], [0.35, 0.77, 29.09], [3.27, 2.01, 28.61], [3.26, 10.12, 28.74], [3.09, 3.21, 25.68], [2.24, 0.65, 26.61], [5.07, 8.67, 37.61], [0.68, 6.0, 37.39], [3.15, 7.36, 36.17], [3.17, 4.63, 36.16], [0.49, 8.69, 35.16], [1.81, 6.0, 34.24], [4.71, 6.01, 34.31], [3.32, 8.68, 33.35], [0.37, 4.66, 32.32], [0.38, 7.34, 32.31], [3.27, 6.0, 31.28], [4.76, 8.69, 30.43], [1.84, 8.7, 30.53], [0.33, 6.18, 28.35], [3.23, 7.33, 28.67], [3.21, 4.67, 28.64], [3.87, 8.89, 26.25], [3.2, 5.93, 26.38]], "largest_force_eV_per_A": 0.062}, "notes_on_the_results": {"warnings": ["InVO₄'s bare levels, and so the dipole, are those of its partly filled plane, and may be far from a real surface's. So may the line-up, where the crystals hardly bond.", "The joined cell has rearranged, moving an atom of O in InVO₄ by 2.1 Å and an atom of Pr in PrPt₂ by 3.5 Å, and another search could end elsewhere.", "The crystals have begun to react or mix, and the values include that. These atoms have lost at least half of their shortest bonds to their own crystal, and are bonded to the other: 2 Pr of PrPt₂ (from Pt to O)."]}, "run_times": ["structure search with the learned potential PET-MAD and D3 (120 atoms): 522 s on 16 vCPUs (AMD EPYC).", "r²SCAN+rVV10 potentials and edges of a bulk crystal in our DFT code (12 atoms): 9 s on 16 vCPUs (AMD EPYC).", "HSE06 band edges of a bulk crystal in our DFT code (12 atoms): 11 s on 16 vCPUs (Intel Xeon).", "r²SCAN+rVV10 relaxation of a slab in our DFT code, 7 runs (36 to 120 atoms): 68 to 523 s each on 16 vCPUs (AMD EPYC, Intel Xeon).", "r²SCAN+rVV10 single point of a slab in our DFT code, 7 runs (36 to 120 atoms): 27 to 371 s each on 16 vCPUs (AMD EPYC, Intel Xeon)."]}